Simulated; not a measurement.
{"formula": "Zr4MnPd3", "space_group": "P4/mmm", "property": "orbital make-up of the electronic states", "method": {"name": "r²SCAN, with Löwdin's projections of the states", "program": "our DFT code", "known_error": "In our tests on 61 crystals, our DFT code and VASP agreed within 0.05 eV on a centre and 1 point on a share nine times in ten, but another choice of orbitals often changes a share by 10 to 60% of itself, and typically moves a centre by 0.1 eV, or by 0.3 for an early metal's d and 0.7 for a metal's p."}, "notes": ["Our DFT code projects the states on free atoms' orbitals, made orthogonal by Löwdin's method, and our own script averages over energy, so counts and shares are approximate.", "A shell's centre is the mean energy of the middle 80% of its filled states, over all its element's atoms, and its marks are the means around their 10% and 90% points. Its count includes its share of the bonds, so a formally empty shell has one too.", "Energies are from the Fermi level, and states are counted down to −12 eV, or −17 for Zr 4d. A shell may have gaps between its marks, so its centre is a mean and needn't be a level. Weight in a distant band can pull a mark far out, and the centre too.", "Densities of states are of both spins, and are converged to about 5%, except beside narrow peaks and in dips. Those at the Fermi level are averaged over about 0.1 eV, so beside a steep edge they take in its tail.", "The rest of the states lies in shells that aren't named, such as most elements' outer s, or in no orbital, as between the atoms. Most metals' empty p shells aren't projected on, so their neighbours' counts and shares take in part of that weight.", "The remaining notes are on the crystal's structure and ground state.", "r²SCAN can give a metal moments that are too large, or that the real one lacks, and can choose the wrong order."], "structure": {"cell": {"a": 3.232, "c": 14.21}, "sites": [["Zr", "2g", 0, 0, 0.1244], ["Zr", "2g", 0, 0, 0.375], ["Mn", "1c", 0.5, 0.5, 0], ["Pd", "1d", 0.5, 0.5, 0.5], ["Pd", "2h", 0.5, 0.5, 0.2486]], "relaxed_in": "r²SCAN", "starting_structure": "a guess, made by putting other elements into a known structure and scaling its cell"}, "values": {"filled_shells": {"Zr 4d": {"electrons_per_atom": 3.0, "centre_eV": -2.23, "lower_mark_eV": -4.6, "upper_mark_eV": -0.3}, "Mn 3d": {"electrons_per_atom": 5.6, "centre_eV": -2.59, "lower_mark_eV": -3.6, "upper_mark_eV": -0.8}, "Pd 4d": {"electrons_per_atom": 9.2, "centre_eV": -3.82, "lower_mark_eV": -4.8, "upper_mark_eV": -2.3}}, "states_at_the_fermi_level_per_eV_per_atom": 0.82, "mean_states_per_eV_per_atom_in_ranges_from_the_fermi_level": {"−1.5 to 0 eV": 0.78, "−0.3 to 0 eV": 0.82, "0 to 0.3 eV": 0.89, "0 to 1.5 eV": 1.04}, "shares_at_the_fermi_level_percent": {"Zr 4d": 62, "Pd 4d": 11, "Mn 3d": 9, "the rest": 18}, "states_at_the_fermi_level_per_eV_per_atom_of_its_element": {"Zr 4d": 1.01, "Mn 3d": 0.57, "Pd 4d": 0.25}}, "ground_state": {"method": "r²SCAN", "program": "our DFT code", "energy_above_hull_meV_per_atom": 85, "magnetic_order": "antiferromagnetic"}, "notes_on_the_results": {"notes": ["Within 1.5 eV of the Fermi level the density of states, per eV and atom and averaged over about 0.1 eV, is highest (1.41) at +1.00 eV. Within 1.5 eV of the Fermi level it is lowest (0.53) at −1.05 eV."]}, "run_times": {"this_property": ["Our DFT code, r²SCAN single point with density of states (16 atoms, 363 k-points, 1,200-point k-mesh for the density of states, spin-polarised): 61 s on 16 vCPUs (AMD EPYC)."]}}